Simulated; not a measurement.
{"material": "Fmmm Rb₂P₃(011) on P-3m1 SrMg₂As₂(10-11)", "family": "junctions of semiconductors and insulators", "design": {"substrate": "SrMg2As2", "film": "Rb2P3", "fit": 1}, "method": "One abrupt interface between two stoichiometric slabs in vacuum, at 0 K, with the film strained to the substrate. Indices are on the axes of each space group's standard setting. Each crystal was relaxed beforehand in r²SCAN+rVV10 in VASP. The learned potential PET-MAD ranked its faces and endings, and with D3 chose the arrangement, and but for magnetic metals and some other magnets set the film's thinning and inner displacements and each slab's far face, which DFT holds as they are. r²SCAN+rVV10 in our DFT code (PAW, 480 eV, dipole correction) relaxed up to 6 Å on each side of the interface, and the same atoms of each slab alone, for up to three pairs of endings. The values are those of the pair with the highest work of separation less the cost of its two cuts, which is the potential's less what the bare slabs gain in DFT. Band edges are those of the unstrained bulk crystals in HSE06, plus any spin–orbit shift from r²SCAN in VASP, lined up by the atoms' potentials in each slab's middle, and followed to the interface along any field there.", "check_against_measurements": {"summary": "The valence offsets were compared with published measurements on 103 pairs, whatever face was measured, and the conduction offsets on 40, many of them derived from measured gaps. They were 0.91 and 0.93 eV off (root mean square). Half of the valence offsets were within 0.38 eV, but 19 missed by over 1 eV, and the worst by 3.9 eV. Sorted afterwards, those with a face that is said to be made neutral by a partly filled plane, or with a warning of a field, did no better than predicting no change, and those with a gap of over 6 eV were about 1.2 eV off. The work and the dipole are unchecked. About a fifth of the library was added after this comparison: most of its magnets, ordered alloys and semimetals, every crystal of over 24 atoms, and those with Pr, Nd or a noble gas.", "properties": {"valence offset": {"bar": "missed, with a mean error in a change of 0.92 eV, against a bar of 0.35 and 1.76 for predicting no change", "least_change_taken_as_resolved": "0.95 eV"}, "conduction offset": {"bar": "missed, with a mean error in a change of 0.70 eV, against a bar of 0.35 and 1.42 for predicting no change", "least_change_taken_as_resolved": "0.95 eV"}}}, "warnings": ["Nothing tests how far the two crystals would react in time, or whether this interface could be grown. Other faces, endings or oxygen contents can give very different values."], "substrate": {"formula": "SrMg2As2", "space_group": "P-3m1", "lattice_lengths_A": [4.402, 4.402, 7.389], "face": "(10-11)", "cells_in_the_ending": 1, "outer_planes_before_relaxing": "Mg, SrAs at 0.9 Å, As at 1.2 Å, Mg at 2.0 Å", "on_the_relaxed_bare_face": "each element's outermost atom lies at a depth of 0.0 Å for Mg, 0.4 Å for As and 0.7 Å for Sr", "hse06_gap_eV": 1.86, "r2scan_rvv10_gap_without_spin_orbit_coupling_eV": 1.7, "spin_orbit_coupling_included": true, "bare_ionisation_energy_eV": 4.01, "bare_electron_affinity_eV": 2.15}, "film": {"formula": "Rb2P3", "space_group": "Fmmm", "lattice_lengths_A": [8.96, 9.588, 14.57], "face": "(011)", "cells_in_the_ending": 1, "outer_planes_before_relaxing": "Rb, P at 0.6 Å, P₂ at 1.2 Å, Rb₂ at 1.7 Å", "on_the_relaxed_bare_face": "each element's outermost atom lies at a depth of 0.0 Å for Rb and 0.7 Å for P", "note": "The lattice lengths are the unstrained crystal's, and the bare levels the strained film's.", "hse06_gap_eV": 1.36, "r2scan_rvv10_gap_without_spin_orbit_coupling_eV": 0.94, "spin_orbit_coupling_included": true, "bare_ionisation_energy_eV": 2.47, "bare_electron_affinity_eV": 1.11}, "fit": "2 cells of Rb₂P₃(011) on 4 of SrMg₂As₂(10-11), with [100] along [1-210], in 146.4 Å² and 240 atoms; the film is strained by −1.7% and −4.7% in the plane and +2.6% along its normal", "values": {"valence_offset_eV": 0.38, "conduction_offset_eV": -0.12, "work_of_separation_J_per_m2": 0.43, "shortest_distance_across_A": 2.55, "interface_dipole_eV": -1.16, "alignment": "between types I and II, as the two conduction edges are nearly level"}, "standard_errors": {"work_of_separation_J_per_m2": 0.04, "valence_offset_eV": 0.01, "conduction_offset_eV": 0.01, "interface_dipole_eV": 0.02, "shortest_distance_across_A": 0.02}, "definitions": {"valence_offset_eV": "The film's valence edge less the substrate's.", "conduction_offset_eV": "The film's conduction edge less the substrate's.", "work_of_separation_J_per_m2": "The energy to part the interface into two relaxed slabs, with the film still strained.", "shortest_distance_across_A": "The shortest distance between an atom of the substrate and one of the film.", "interface_dipole_eV": "How far joining raises the film's levels against the substrate's, from where a common vacuum level puts them.", "standard_errors": "Rough allowances for tied endings, a field in a slab, charge in r²SCAN's bands or a semimetal's gap on the k-mesh. They aren't statistical, and leave out the method's own error."}, "search": ["the learned potential PET-MAD, with D3's dispersion, relaxed 32 placings of 2 pairs of endings, and has a work of separation of 0.41 J/m² for this one", "SrMg₂As₂ ends, before relaxing and in one cell of its face, in Mg, SrAs at 0.9 Å, As at 1.2 Å, Mg at 2.0 Å", "Rb₂P₃ ends, before relaxing and in one cell of its face, in Rb, P at 0.6 Å, P₂ at 1.2 Å, Rb₂ at 1.7 Å"], "other_endings": ["in the same DFT with Rb₂P₃ ending in Rb, P at 1.1 Å, P₂ at 1.7 Å, Rb₂ at 2.3 Å, which ranks 0.04 J/m² behind: valence offset +0.40 eV, conduction offset −0.10 eV, dipole −1.12 eV and work of separation 0.35 J/m², with a bare ionisation energy of 2.49 eV for Rb₂P₃ and P–Mg nearest across (its joined cell's furthest atom, of Rb, moved 0.54 Å)", "another pair of endings ties with the first, in this ranking or in the potential's alone, so its values could have come first"], "bonding": "shortest distance across 2.55 Å (P–Mg, the film's atom first); contacts within 1.17 times their covalent radii and 0.7 Å of both atoms' shortest: P–Mg 2.0 per nm² at 2.55–2.90 Å, Rb–As 2.0 per nm² at 3.35–3.82 Å, Rb–Mg 2.0 per nm² at 3.58–3.91 Å, Rb–Sr 2.0 per nm² at 3.63–4.78 Å", "structure": {"cell_A": [[-8.804, 0.0, 0.0], [0.0, -16.628, 0.0], [0.0, 0.0, 57.6]], "symbols": "Mg As Sr As Mg Mg As Sr As Mg Mg As Sr As Mg Mg As Sr As Mg Mg As Sr As Mg Mg As Sr As Mg Mg As Sr As Mg Mg As Sr As Mg Mg As Sr As Mg Mg As Sr As Mg Mg As Sr As Mg Mg As Sr As Mg Mg As Sr As Mg Mg As Sr As Mg Mg As Sr As Mg Mg As Sr As Mg Mg As Sr As Mg Mg As Sr As Mg Mg As Sr As Mg Mg As Sr As Mg Mg As Sr As Mg Mg As Sr As Mg Mg As Sr As Mg Mg As Sr As Mg Rb P P P Rb Rb P P P Rb Rb P P P Rb Rb P P P Rb Rb P P P Rb Rb P P P Rb Rb P P P Rb Rb P P P Rb Rb P P P Rb Rb P P P Rb Rb P P P Rb Rb P P P Rb Rb P P P Rb Rb P P P Rb Rb P P P Rb Rb P P P Rb Rb P P P Rb Rb P P P Rb Rb P P P Rb Rb P P P Rb Rb P P P Rb Rb P P P Rb Rb P P P Rb Rb P P P Rb", "substrate_atoms": 120, "positions_from_the_learned_potential_A": [[-4.4, -4.02, 6.52], [-6.6, -2.72, 6.93], [-4.4, -0.38, 7.2], [-4.4, -6.45, 7.43], [-6.6, -5.21, 8.27], [-6.6, -2.3, 9.58], [-4.4, -0.98, 10.33], [-4.4, -6.99, 10.6], [-6.6, -4.69, 10.87], [-4.4, -3.39, 11.59], [-4.4, -0.53, 12.98], [-4.4, -7.55, 13.74], [-6.6, -5.24, 13.98], [-4.4, -2.94, 14.22], [-6.6, -1.64, 14.98], [-4.4, -7.1, 16.37], [-6.6, -5.8, 17.13], [-4.4, -3.5, 17.37], [-6.6, -1.19, 17.61], [-6.6, -8.21, 18.37], [-6.6, -5.35, 19.75], [-4.4, -4.06, 20.49], [-6.6, -1.77, 20.73], [-6.61, -7.74, 20.96], [-4.39, -6.44, 21.75], [-4.34, -3.55, 23.09], [-6.6, -2.3, 23.86], [-6.58, -8.29, 23.89], [-4.39, -6.05, 24.41], [-6.58, -4.75, 24.77], [-0.0, -4.02, 6.52], [-2.2, -2.72, 6.93], [-0.0, -0.38, 7.2], [-0.0, -6.45, 7.43], [-2.2, -5.21, 8.27], [-2.2, -2.3, 9.58], [-0.0, -0.98, 10.33], [-0.0, -6.99, 10.6], [-2.2, -4.69, 10.87], [-8.8, -3.39, 11.59], [-0.0, -0.53, 12.98], [-8.8, -7.55, 13.74], [-2.2, -5.24, 13.98], [-0.0, -2.94, 14.22], [-2.2, -1.64, 14.98], [-0.0, -7.1, 16.37], [-2.2, -5.8, 17.13], [-0.0, -3.5, 17.37], [-2.2, -1.19, 17.61], [-2.2, -8.21, 18.37], [-2.2, -5.35, 19.75], [-0.0, -4.07, 20.5], [-2.2, -1.76, 20.73], [-2.2, -7.77, 21.02], [-0.02, -6.44, 21.79], [-0.05, -3.55, 23.11], [-2.18, -2.27, 23.91], [-2.22, -8.37, 24.12], [-0.01, -6.05, 24.51], [-2.22, -4.62, 25.12], [-2.2, -12.34, 6.52], [-4.4, -11.03, 6.93], [-2.2, -8.7, 7.2], [-2.2, -14.77, 7.43], [-4.4, -13.53, 8.27], [-4.4, -10.62, 9.58], [-2.2, -9.3, 10.33], [-2.2, -15.3, 10.6], [-4.4, -13.0, 10.87], [-2.2, -11.7, 11.59], [-2.2, -8.85, 12.98], [-2.2, -15.86, 13.74], [-4.4, -13.56, 13.98], [-2.2, -11.25, 14.22], [-4.4, -9.95, 14.98], [-2.2, -15.41, 16.37], [-4.4, -14.12, 17.13], [-2.2, -11.81, 17.37], [-4.4, -9.5, 17.61], [-4.4, -16.52, 18.37], [-4.4, -13.67, 19.75], [-2.21, -12.36, 20.48], [-4.41, -10.08, 20.75], [-4.41, -16.07, 21.02], [-2.2, -14.75, 21.72], [-2.24, -11.89, 23.1], [-4.44, -10.6, 23.98], [-4.36, -0.02, 24.08], [-2.2, -14.36, 24.34], [-4.31, -12.96, 25.19], [-6.6, -12.34, 6.52], [-0.0, -11.03, 6.93], [-6.6, -8.7, 7.2], [-6.6, -14.77, 7.43], [-0.0, -13.53, 8.27], [-0.0, -10.62, 9.58], [-6.6, -9.3, 10.33], [-6.6, -15.3, 10.6], [-0.0, -13.0, 10.87], [-6.6, -11.7, 11.59], [-6.6, -8.85, 12.98], [-6.6, -15.86, 13.74], [-0.0, -13.56, 13.98], [-6.6, -11.25, 14.22], [-8.8, -9.95, 14.98], [-6.6, -15.41, 16.37], [-8.8, -14.12, 17.13], [-6.6, -11.81, 17.37], [-0.0, -9.5, 17.61], [-8.8, -16.52, 18.37], [-0.0, -13.67, 19.75], [-6.6, -12.39, 20.55], [-0.01, -10.09, 20.74], [-8.78, -16.06, 20.98], [-6.6, -14.76, 21.84], [-6.6, -11.91, 23.18], [-0.01, -10.6, 23.88], [-0.06, -16.6, 23.97], [-6.63, -14.33, 24.71], [-0.14, -12.95, 25.09], [-2.78, -7.64, 51.08], [-7.2, -5.17, 50.32], [-0.22, -6.06, 49.71], [-5.38, -6.07, 49.74], [-0.54, -2.84, 48.98], [-5.06, -2.84, 48.97], [-5.35, -7.92, 48.69], [-0.23, -7.93, 48.68], [-7.19, -8.71, 47.88], [-2.79, -6.02, 47.24], [-7.19, -5.58, 46.82], [-2.79, -2.71, 46.29], [-4.64, -3.59, 45.62], [-0.94, -3.59, 45.63], [-5.06, -8.63, 45.02], [-0.5, -8.63, 45.02], [-0.94, -5.35, 44.41], [-4.64, -5.36, 44.41], [-2.78, -6.26, 43.81], [-7.19, -3.44, 43.17], [-2.78, -3.01, 42.76], [-7.18, -8.49, 42.13], [-0.23, -9.4, 41.53], [-5.33, -9.4, 41.52], [-0.66, -6.12, 40.92], [-4.91, -6.12, 40.91], [-5.34, -2.83, 40.3], [-0.23, -2.85, 40.3], [-7.19, -3.75, 39.7], [-2.78, -9.24, 39.06], [-7.18, -8.81, 38.65], [-2.78, -5.98, 38.02], [-4.63, -6.89, 37.42], [-0.93, -6.88, 37.42], [-5.06, -3.61, 36.81], [-0.5, -3.6, 36.8], [-0.94, -8.64, 36.19], [-4.64, -8.65, 36.2], [-2.78, -9.55, 35.59], [-7.19, -6.73, 34.95], [-2.78, -6.3, 34.54], [-7.18, -3.47, 33.91], [-0.23, -4.38, 33.31], [-5.33, -4.37, 33.31], [-0.66, -9.41, 32.7], [-4.91, -9.4, 32.7], [-5.33, -6.13, 32.07], [-0.22, -6.13, 32.06], [-7.18, -7.01, 31.4], [-2.78, -4.16, 30.95], [-7.14, -3.73, 30.49], [-2.67, -9.27, 29.74], [-4.61, -10.02, 29.23], [-0.95, -10.18, 28.83], [-4.88, -6.82, 28.36], [-0.45, -6.85, 28.42], [-0.85, -3.49, 28.17], [-4.54, -3.46, 27.89], [-2.67, -4.47, 27.67], [-7.08, -10.32, 26.78], [-2.78, -15.95, 51.08], [-7.2, -13.48, 50.32], [-0.22, -14.38, 49.71], [-5.38, -14.38, 49.74], [-0.54, -11.15, 48.98], [-5.06, -11.16, 48.97], [-5.35, -16.24, 48.69], [-0.23, -16.24, 48.68], [-7.19, -0.39, 47.88], [-2.79, -14.34, 47.24], [-7.19, -13.89, 46.82], [-2.79, -11.03, 46.29], [-4.64, -11.9, 45.62], [-0.94, -11.91, 45.63], [-5.06, -0.32, 45.02], [-0.5, -0.31, 45.02], [-0.94, -13.66, 44.41], [-4.64, -13.67, 44.41], [-2.78, -14.58, 43.81], [-7.19, -11.76, 43.17], [-2.78, -11.32, 42.76], [-7.18, -0.18, 42.13], [-0.23, -1.09, 41.53], [-5.33, -1.08, 41.52], [-0.66, -14.44, 40.92], [-4.91, -14.43, 40.91], [-5.34, -11.15, 40.3], [-0.23, -11.16, 40.3], [-7.19, -12.06, 39.7], [-2.78, -0.93, 39.06], [-7.18, -0.5, 38.65], [-2.78, -14.3, 38.02], [-4.63, -15.2, 37.42], [-0.93, -15.2, 37.42], [-5.06, -11.92, 36.81], [-0.5, -11.92, 36.8], [-0.94, -0.32, 36.19], [-4.64, -0.34, 36.2], [-2.78, -1.24, 35.59], [-7.19, -15.04, 34.95], [-2.78, -14.61, 34.54], [-7.18, -11.78, 33.91], [-0.23, -12.69, 33.31], [-5.33, -12.68, 33.31], [-0.66, -1.1, 32.7], [-4.91, -1.09, 32.7], [-5.34, -14.4, 32.03], [-0.23, -14.44, 32.06], [-7.18, -15.32, 31.43], [-2.73, -12.45, 30.91], [-7.27, -11.99, 30.5], [-2.81, -0.86, 29.89], [-4.6, -1.82, 29.25], [-0.93, -1.73, 29.35], [-5.17, -15.21, 28.54], [-0.65, -15.16, 28.53], [-1.13, -11.99, 27.71], [-4.75, -11.94, 28.35], [-3.04, -12.93, 27.59], [-7.18, -1.63, 27.04]], "relaxed_positions_A": [[-4.4, -4.02, 6.52], [-6.6, -2.72, 6.93], [-4.4, -0.38, 7.2], [-4.4, -6.45, 7.43], [-6.6, -5.21, 8.27], [-6.6, -2.3, 9.58], [-4.4, -0.98, 10.33], [-4.4, -6.99, 10.6], [-6.6, -4.69, 10.87], [-4.4, -3.39, 11.59], [-4.4, -0.53, 12.98], [-4.4, -7.55, 13.74], [-6.6, -5.24, 13.98], [-4.4, -2.94, 14.22], [-6.6, -1.64, 14.98], [-4.4, -7.1, 16.37], [-6.6, -5.8, 17.13], [-4.4, -3.5, 17.37], [-6.6, -1.19, 17.61], [-6.6, -8.21, 18.37], [-6.6, -5.35, 19.75], [-4.4, -4.05, 20.5], [-6.6, -1.76, 20.75], [-6.61, -7.74, 20.97], [-4.39, -6.44, 21.76], [-4.34, -3.55, 23.12], [-6.61, -2.28, 23.89], [-6.6, -8.26, 23.92], [-4.39, -6.03, 24.41], [-6.57, -4.72, 24.84], [-0.0, -4.02, 6.52], [-2.2, -2.72, 6.93], [-0.0, -0.38, 7.2], [-0.0, -6.45, 7.43], [-2.2, -5.21, 8.27], [-2.2, -2.3, 9.58], [-0.0, -0.98, 10.33], [-0.0, -6.99, 10.6], [-2.2, -4.69, 10.87], [-8.8, -3.39, 11.59], [0.0, -0.53, 12.98], [-8.8, -7.55, 13.74], [-2.2, -5.24, 13.98], [0.0, -2.94, 14.22], [-2.2, -1.64, 14.98], [0.0, -7.1, 16.37], [-2.2, -5.8, 17.13], [0.0, -3.5, 17.37], [-2.2, -1.19, 17.61], [-2.2, -8.21, 18.37], [-2.2, -5.35, 19.75], [-0.0, -4.06, 20.51], [-2.2, -1.76, 20.76], [-2.2, -7.76, 21.02], [-0.03, -6.43, 21.8], [-0.05, -3.55, 23.15], [-2.19, -2.24, 23.91], [-2.21, -8.35, 24.17], [-0.01, -6.01, 24.51], [-2.23, -4.57, 25.19], [-2.2, -12.34, 6.52], [-4.4, -11.03, 6.93], [-2.2, -8.7, 7.2], [-2.2, -14.77, 7.43], [-4.4, -13.53, 8.27], [-4.4, -10.62, 9.58], [-2.2, -9.3, 10.33], [-2.2, -15.3, 10.6], [-4.4, -13.0, 10.87], [-2.2, -11.7, 11.59], [-2.2, -8.85, 12.98], [-2.2, -15.86, 13.74], [-4.4, -13.56, 13.98], [-2.2, -11.25, 14.22], [-4.4, -9.95, 14.98], [-2.2, -15.41, 16.37], [-4.4, -14.12, 17.13], [-2.2, -11.81, 17.37], [-4.4, -9.5, 17.61], [-4.4, -16.52, 18.37], [-4.4, -13.67, 19.75], [-2.21, -12.36, 20.48], [-4.41, -10.08, 20.78], [-4.42, -16.06, 21.01], [-2.2, -14.76, 21.72], [-2.23, -11.88, 23.11], [-4.44, -10.58, 23.97], [-4.36, -0.0, 24.09], [-2.2, -14.35, 24.33], [-4.29, -12.94, 25.19], [-6.6, -12.34, 6.52], [-0.0, -11.03, 6.93], [-6.6, -8.7, 7.2], [-6.6, -14.77, 7.43], [-0.0, -13.53, 8.27], [-0.0, -10.62, 9.58], [-6.6, -9.3, 10.33], [-6.6, -15.3, 10.6], [-0.0, -13.0, 10.87], [-6.6, -11.7, 11.59], [-6.6, -8.85, 12.98], [-6.6, -15.86, 13.74], [0.0, -13.56, 13.98], [-6.6, -11.25, 14.22], [-8.8, -9.95, 14.98], [-6.6, -15.41, 16.37], [-8.8, -14.12, 17.13], [-6.6, -11.81, 17.37], [0.0, -9.5, 17.61], [-8.8, -16.52, 18.37], [0.0, -13.67, 19.75], [-6.6, -12.38, 20.55], [-0.01, -10.08, 20.76], [-8.78, -16.06, 20.98], [-6.6, -14.74, 21.85], [-6.62, -11.9, 23.2], [-0.01, -10.58, 23.89], [-0.05, -16.59, 23.98], [-6.63, -14.3, 24.69], [-0.18, -12.92, 25.16], [-2.78, -7.67, 51.1], [-7.19, -5.2, 50.34], [-0.21, -6.09, 49.73], [-5.37, -6.1, 49.76], [-0.53, -2.86, 49.0], [-5.05, -2.87, 48.98], [-5.34, -7.95, 48.71], [-0.22, -7.95, 48.7], [-7.18, -8.74, 47.9], [-2.78, -6.05, 47.26], [-7.18, -5.61, 46.84], [-2.78, -2.74, 46.31], [-4.63, -3.62, 45.64], [-0.93, -3.62, 45.65], [-5.05, -8.66, 45.04], [-0.49, -8.66, 45.04], [-0.93, -5.37, 44.43], [-4.63, -5.39, 44.43], [-2.78, -6.29, 43.83], [-7.18, -3.47, 43.19], [-2.77, -3.04, 42.78], [-7.17, -8.52, 42.14], [-0.22, -9.43, 41.54], [-5.32, -9.42, 41.54], [-0.65, -6.15, 40.93], [-4.9, -6.14, 40.93], [-5.33, -2.86, 40.32], [-0.22, -2.88, 40.32], [-7.18, -3.78, 39.72], [-2.77, -9.27, 39.08], [-7.17, -8.84, 38.67], [-2.77, -6.01, 38.04], [-4.62, -6.92, 37.44], [-0.92, -6.91, 37.43], [-5.05, -3.64, 36.83], [-0.49, -3.63, 36.82], [-0.93, -8.66, 36.21], [-4.63, -8.68, 36.21], [-2.78, -9.58, 35.61], [-7.18, -6.76, 34.97], [-2.77, -6.32, 34.56], [-7.17, -3.5, 33.93], [-0.22, -4.41, 33.33], [-5.32, -4.4, 33.33], [-0.65, -9.44, 32.72], [-4.9, -9.43, 32.71], [-5.32, -6.14, 32.06], [-0.22, -6.15, 32.07], [-7.17, -7.06, 31.45], [-2.77, -4.19, 30.94], [-7.15, -3.77, 30.5], [-2.6, -9.28, 29.69], [-4.56, -10.08, 29.35], [-0.92, -10.12, 28.63], [-4.88, -6.87, 28.43], [-0.39, -6.84, 28.44], [-0.86, -3.45, 28.04], [-4.55, -3.48, 27.82], [-2.67, -4.54, 27.71], [-7.0, -10.43, 26.8], [-2.78, -15.98, 51.1], [-7.19, -13.51, 50.34], [-0.21, -14.4, 49.73], [-5.37, -14.41, 49.76], [-0.53, -11.18, 49.0], [-5.05, -11.18, 48.98], [-5.34, -16.27, 48.71], [-0.22, -16.27, 48.7], [-7.18, -0.42, 47.9], [-2.78, -14.36, 47.26], [-7.18, -13.92, 46.84], [-2.78, -11.06, 46.31], [-4.63, -11.93, 45.64], [-0.93, -11.93, 45.65], [-5.05, -0.35, 45.04], [-0.49, -0.34, 45.04], [-0.93, -13.69, 44.43], [-4.63, -13.7, 44.43], [-2.78, -14.6, 43.83], [-7.18, -11.78, 43.19], [-2.77, -11.35, 42.78], [-7.17, -0.21, 42.14], [-0.22, -1.12, 41.54], [-5.32, -1.11, 41.54], [-0.65, -14.46, 40.93], [-4.9, -14.46, 40.93], [-5.33, -11.18, 40.32], [-0.22, -11.19, 40.32], [-7.18, -12.09, 39.72], [-2.77, -0.96, 39.08], [-7.17, -0.52, 38.67], [-2.77, -14.32, 38.04], [-4.62, -15.23, 37.44], [-0.92, -15.23, 37.43], [-5.05, -11.95, 36.83], [-0.49, -11.94, 36.82], [-0.93, -0.35, 36.21], [-4.63, -0.36, 36.21], [-2.78, -1.26, 35.61], [-7.18, -15.07, 34.97], [-2.77, -14.64, 34.56], [-7.17, -11.81, 33.93], [-0.22, -12.72, 33.33], [-5.32, -12.71, 33.33], [-0.65, -1.12, 32.72], [-4.9, -1.12, 32.71], [-5.32, -14.44, 32.05], [-0.22, -14.46, 32.06], [-7.17, -15.36, 31.45], [-2.68, -12.48, 30.89], [-7.28, -12.0, 30.52], [-2.82, -0.88, 29.85], [-4.61, -1.9, 29.28], [-0.95, -1.83, 29.43], [-5.13, -15.25, 28.6], [-0.68, -15.25, 28.57], [-1.07, -12.11, 27.8], [-4.71, -11.98, 28.42], [-3.04, -12.93, 27.5], [-7.17, -1.61, 27.12]], "largest_force_eV_per_A": 0.065}, "run_times": ["structure search with the learned potential PET-MAD and D3 (240 atoms): 526 s on 16 vCPUs (AMD EPYC).", "r²SCAN+rVV10 potentials and edges of a bulk crystal in our DFT code, 2 runs (5 to 10 atoms): 5 to 9 s each on 16 vCPUs (AMD EPYC, Intel Xeon).", "HSE06 band edges of a bulk crystal in our DFT code, 2 runs (5 to 10 atoms): 11 to 12 s each on 16 vCPUs (AMD EPYC).", "r²SCAN+rVV10 relaxation of a slab in our DFT code, 5 runs (120 to 240 atoms): 105 to 1,698 s each on 16 vCPUs (Intel Xeon).", "r²SCAN+rVV10 single point of a slab in our DFT code, 2 runs (240 atoms): 594 to 710 s each on 60 vCPUs (Intel Xeon).", "r²SCAN+rVV10 single point of a slab in our DFT code, 3 runs (120 atoms): 125 to 290 s each on 16 vCPUs (Intel Xeon)."]}